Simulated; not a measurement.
{"series": "Single impacts of Ar at 25 eV on bare Cu(100), along the normal", "what_changes": "the aim", "about": "These values are gathered from the members' own records, and the series may have further members that aren't given here. A pair of members is compared in the methods that have both. The methods disagree on it if two put it in opposite orders, each by more than any stated margin, and it's otherwise too close to tell if one is within that margin. Signs are counted likewise. A percentage is null where the mean size is within the margin. Agreement between methods doesn't show that they're right.", "quantities": [{"quantity": "the share of its energy that the projectile takes away, in %", "methods_and_checks": ["Each value is from one trajectory of a neutral atom into a slab at rest, by Born–Oppenheimer dynamics in VASP in the functional that is named. In r²SCAN this method passed our check against measured scattering and trapping of noble gases on Pt and W, which doesn't test damage or sputtering. The periodic cells are small, which can change what leaves and the damage. Such cells were tested against much larger ones with Ar, on a learned potential. Where either cell lost an atom off its top, both lost as many in about 70%. The counts of broken bonds differed by 28% of their mean. Bonds are judged by distance."], "members": [{"member": "a point 0.1 Å from the highest Cu atom", "note": "In r²SCAN: The Ar is reflected, and keeps 3.02 eV (12.1% of its energy). Nothing else leaves within 537 fs. Once relaxed, atoms of the slab that have moved by over 1 Å: 2 Cu (the deepest began 1.8 Å beneath the host's top), of which 2 took a like atom's place. The furthest move is 2.54 Å. Bonds between its remaining atoms that are broken: 10 Cu–Cu. New ones: 10 Cu–Cu (2.50 to 2.55 Å). That is only a rearrangement, within 0.2 eV of the untouched slab's energy.", "r²SCAN": 12.1}, {"member": "point 1 of an evenly scattered sequence", "note": "In r²SCAN: The Ar is reflected, and keeps 3.29 eV (13.2% of its energy). Nothing else leaves within 213 fs. No bond is left broken or new.", "r²SCAN": 13.2, "PBEsol": 11.5, "RPBE": 14.3}]}, {"quantity": "the projectile's greatest depth beneath the host's highest atom, in Å", "methods_and_checks": ["Each value is from one trajectory of a neutral atom into a slab at rest, by Born–Oppenheimer dynamics in VASP in the functional that is named. In r²SCAN this method passed our check against measured scattering and trapping of noble gases on Pt and W, which doesn't test damage or sputtering."], "members": [{"member": "a point 0.1 Å from the highest Cu atom", "r²SCAN": -1.22}, {"member": "point 1 of an evenly scattered sequence", "r²SCAN": -0.47, "PBEsol": -0.44, "RPBE": -0.49}]}, {"quantity": "the greatest kinetic energy of any of the slab's atoms, in eV", "methods_and_checks": ["Each value is from one trajectory of a neutral atom into a slab at rest, by Born–Oppenheimer dynamics in VASP in the functional that is named. In r²SCAN this method passed our check against measured scattering and trapping of noble gases on Pt and W, which doesn't test damage or sputtering."], "members": [{"member": "a point 0.1 Å from the highest Cu atom", "r²SCAN": 18.98}, {"member": "point 1 of an evenly scattered sequence", "r²SCAN": 9.19, "PBEsol": 9.24, "RPBE": 9.23}]}, {"quantity": "the potential energy at the step with the greatest force on the projectile, in eV", "methods_and_checks": ["Single points in VASP on structures from one r²SCAN trajectory for each member, counted from the slab at rest and the projectile far away. All the methods share those structures, and what an impact leaves is partly chance, so their agreement doesn't make a jump between members a trend. No such energy has been checked against a measurement."], "members": [{"member": "a point 0.1 Å from the highest Cu atom", "r²SCAN": 16.02, "r²SCAN+rVV10": 15.84, "PBEsol": 15.43, "RPBE": 16.94}, {"member": "point 1 of an evenly scattered sequence", "r²SCAN": 11.96, "r²SCAN+rVV10": 11.74, "PBEsol": 11.31, "RPBE": 13.1}], "agreement": {"margin": 0.2, "all methods": {"on_each_member's_sign": {"agree": 2, "disagree": 0}, "on_each_pair's_order": {"agree": 1, "disagree": 0}}, "r²SCAN+rVV10 against r²SCAN": {"on_each_member's_sign": {"agree": 2, "disagree": 0}, "on_each_pair's_order": {"agree": 1, "disagree": 0}, "mean_difference": -0.2, "mean_absolute_difference_as_percent_of_the_mean_size": 1.4, "mean_absolute_difference_in_changes_between_members_as_percent_of_their_mean_size": 1.0}, "PBEsol against r²SCAN": {"on_each_member's_sign": {"agree": 2, "disagree": 0}, "on_each_pair's_order": {"agree": 1, "disagree": 0}, "mean_difference": -0.62, "mean_absolute_difference_as_percent_of_the_mean_size": 4.4, "mean_absolute_difference_in_changes_between_members_as_percent_of_their_mean_size": 1.5}, "RPBE against r²SCAN": {"on_each_member's_sign": {"agree": 2, "disagree": 0}, "on_each_pair's_order": {"agree": 1, "disagree": 0}, "mean_difference": 1.03, "mean_absolute_difference_as_percent_of_the_mean_size": 7.4, "mean_absolute_difference_in_changes_between_members_as_percent_of_their_mean_size": 5.4}}}]}